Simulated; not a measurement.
{"formula": "CdInSbSe", "space_group": "R3m", "property": "band gap", "method": {"name": "HSE06, without phonons or spin–orbit coupling, but for the values that name the coupling", "program": "dft"}, "notes": ["The change that spin–orbit coupling makes to the gap is from HSE06 made self-consistent with it.", "The gap with the coupling is the one to compare with measurement.", "In our tests on 16 gaps under 4 eV, HSE06 with the coupling was 0.2 eV narrower than measured on average, and it can be 1 eV narrower in an ionic crystal."], "caution": "Some of these results are doubtful; see the notes after them.", "values": {"band_gap_eV": 0.44, "gap_type": "direct", "valence_top_at": "Γ", "conduction_bottom_at": "Γ", "least_direct_gap_eV": 0.44, "band_gap_with_spin_orbit_eV": 0.18, "least_direct_gap_with_spin_orbit_eV": 0.18}, "structure": {"cell": {"a": 4.493, "c": 21.742}, "sites": [["Cd", "3a", 0, 0, 0], ["In", "3a", 0, 0, 0.506], ["Sb", "3a", 0, 0, 0.1282], ["Se", "3a", 0, 0, 0.6278]], "relaxed_in": "r²SCAN+rVV10", "starting_structure": "a guess, made by putting other elements into a structure that a learned potential had relaxed, and scaling its cell"}, "ground_state": {"method": "r²SCAN+rVV10", "program": "dft", "energy_above_hull_meV_per_atom": 35, "band_gap_eV": 0.11, "band_gap_with_spin_orbit_eV": 0.0, "magnetic_order": "none"}, "notes_on_the_results": {"notes": ["In so narrow a gap the coupling may have inverted the bands, which this calculation doesn't check."], "on_the_method": {"known_error": "In our tests on 27 semiconductors to which it gave under 1 eV, HSE06 missed the measured gap by 0.2 eV on average."}}, "run_times": {"this_property": ["HSE06 single point (4 atoms, 108 k-points): 12 s on 16 vCPUs (AMD EPYC).", "HSE06 single point with band energies (4 atoms, 108 k-points, bands at 3 k-points): 18 s on 16 vCPUs (AMD EPYC).", "HSE06+SOC single point with band energies, 3 runs (4 atoms, 108 k-points): from 2.1 min (bands at 1 k-point) to 2.4 min (bands at 3 k-points) on 16 vCPUs (AMD EPYC), summing to 6.7 min.", "Together these used 1.9 vCPU-hours."]}}